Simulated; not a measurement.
{"film": "amorphous In–Ga–Zn oxide (In:Ga:Zn = 3:2:1)", "defect": "two H in an oxygen vacancy", "series": "Pairs of H in oxygen vacancies in amorphous In–Ga–Zn oxide (In:Ga:Zn = 3:2:1), from site to site", "method": "Plane-wave PAW DFT in our DFT code, at the one k-point (¼, ¼, ¼) and at the film's own fixed lattice. r²SCAN found the structures, with the middle of a smooth cutoff at 330 eV in the searches and then at 540 eV. HSE06, DD-PBE0 and HISS are single points at those structures, at 510 eV. DD-PBE0 has 1/ε∞ = 0.267 of exact exchange, by the film's calculated ε∞, and HISS is a double range-separated hybrid. An even number of electrons was relaxed without spin, and then tested for a lower magnetic state in r²SCAN, but in the hybrids only at saddles with a narrow gap. \"HSE06, relaxed\" is no single point, but has each structure converged again in HSE06. At each charge DFT relaxed starting structures about the site, and for a full shell that stayed there a learned potential proposed more. The lowest form at the site was taken, which needn't be the lowest in the cell. Where hops were searched, it then settled, step by step, into any lower minimum that it reaches with its electrons kept, either over less than 0.2 eV or, if that minimum is no hop away, by a way no higher than its lowest hop. Values are for the settled form unless they say otherwise. At charge 0 only forms with both H on metals were searched, and others may lie lower. At +2, which was searched less widely, the pair is H₂, or one H on metal with a hydroxyl near it. A hop moves an O or H by over 1.5 Å to another site, or changes what an H is bonded to. It keeps any trapped electrons at every minimum and saddle on its way, and in r²SCAN has a barrier back of at least 0.15 eV. Its barrier is r²SCAN's highest saddle over the start, with no zero-point energy or correction for images. Where it has several, those within 0.1 eV of that one were tested too, and some lower ones, as where its prefactor is large. Its rate adds the waiting time over any of them that lengthens the wait by a quarter or more in some method. An untested one may still be the slowest. A rate is along that one way, and counts no time in any minimum but the start. A hop's end may fall further. A single hop may be undone, so these aren't the activation energies of diffusion. Climbing-image nudged elastic bands (NEBs) ran towards the likeliest neighbouring minima. A saddle was sought at each hump, and any that converged was relaxed down both sides, until saddles, or NEBs with no hump, joined the two ends, or a few rounds had run. The lowest hops found are given, with each sort of end in turn. Rates are from harmonic transition-state theory with quantum modes and no thermal expansion, times Skodje and Truhlar's tunnelling factor for a parabolic barrier. A prefactor is one saddle's rate divided by exp(−barrier/kT), so it includes the zero-point energy, which the barrier leaves out. Every method's rate has r²SCAN's prefactor, in which any other mode within 15 cm⁻¹ of zero counts as 15. The modes are the whole cell's, at the lower cutoff. Structures and charges are r²SCAN's. In, Ga and Zn count as bonded to O within 2.65, 2.35 and 2.5 Å, and to H within 2.45, 2.2 and 2.25. A bond to O is broken or made if it passes that by 0.15 Å on both sides. Coordinates are in Å from the O, the vacant site, the H or the middle of two H.", "film's_making": "The film is modelled by 8 cubic, periodic and stoichiometric cells of 174 atoms, with no surface and no hydrogen of their own. A learned potential cooled each from a melt, at 10 K/ps from 1,900 to 700 K, at no pressure. r²SCAN relaxed the cells to zero pressure, though a cube keeps a shear stress of about 1 GPa, and aged them: it put a vacancy (neutral, and +2) or a proton at each O, or a hydride beside each metal atom, relaxed, undid that and relaxed again, and kept any form that was over 0.04 eV lower with no O–O or metal–metal bond. A wider search can still find lower ones. A sputtered or ALD film isn't made so, and its structure may differ.", "known_errors": "At 34 sites r²SCAN's search was repeated with twice the effort and another seed. Of their 50 lowest barriers, 37 stayed within 0.05 eV. The rest moved by a median of 24%, and three several-fold, mostly as the defect began in another form. At the full cutoff and with opposite finite differences, 12 hops' r²SCAN prefactors moved by 0.08 of a decade (root mean square; 20%), but the harmonic approximation itself wasn't tested. Converged again in cells eight times as large, in r²SCAN at the lower cutoff, 61 barriers moved by 0.10 eV (root mean square; 12% of their mean), and most where the defect rearranges the film widely. Nine more had saddles whose filled level lay over r²SCAN's conduction edge or within 0.3 eV of it, and at least four of those ionised. Even with their electrons kept at the defect, the nine fell by 25% on average (17% in HSE06 at those structures), and two by over 75%. At the same structures, 31 r²SCAN barriers differed in VASP by 0.05 eV (root mean square; 6%). Against the RPA at the same structures, 36 barriers of defects with H were on average 12% lower in r²SCAN, and 7 to 8% in HSE06 and DD-PBE0, while HISS's scattered by 12%. For 24 of bare vacancies, the root mean square difference was 5% in HSE06 and DD-PBE0, 10% in r²SCAN and 14% in HISS.", "lab_check": "We found no measured barrier or rate that is known to be this defect's, so these values are unchecked. Models of films' anneals and transistors' drift that were built on like calculations have missed their tests against measurements.", "cell": {"atoms": "In36 Ga24 Zn12 O102", "side_Å": 12.99, "film's_density_g/cm³": 6.15}, "site": "cell 3, site 141 (In2GaZn), an O that was chosen at random, apart from its cell's others", "charges": [{"charge": "0", "start": {"vacant_O_site_in_the_perfect_film": {"its_metals_(and_how_many_O_each_has)": "Ga at 1.89 Å (4 O), Zn at 1.94 Å (4 O), In at 2.18 Å (6 O), In at 2.49 Å (6 O)", "Bader_charge_e": -1.31, "electron's_potential_energy_over_the_mean_at_O_eV": -0.19}, "hydrogen_is": "two H on metals", "hydrogen": [{"nearest_O_Å": 2.316, "other_H_Å": 4.762, "Bader_charge_e": -0.46}, {"nearest_O_Å": 2.544, "its_metals": "Ga at 1.65 Å (3 O), Zn at 1.75 Å (3 O)", "other_H_Å": 4.762, "Bader_charge_e": -0.47}]}, "search": "91 relaxations at neighbouring places, 42 NEBs and 49 saddles", "ionising": "It can give electrons to the conduction band, as it becomes one H on metal and a hydroxyl. In r²SCAN the lowest such way found has its top 1.37 eV over the start. That is only an upper bound, and has no rate, since the band lies well over its true edge at this k-point.", "hops": [{"hop": "H moves among the metals", "saddles_on_the_way": 2, "H_moves_Å": [3.05, 0.32], "film's_change": {"furthest_move": "O by 0.73 Å", "move_over_0.5_Å": "2 O", "bonds_broken": "2 In–O", "bonds_made": "2 In–O"}, "saddle": {"its_unstable_mode_moves_most": "H", "hydrogen": [{"nearest_O_Å": 2.23, "its_metals": "In at 1.79 Å (4 O), In at 2.24 Å (5 O)", "other_H_Å": 2.819, "Bader_charge_e": -0.42}, {"nearest_O_Å": 2.559, "its_metals": "Ga at 1.67 Å (3 O), Zn at 1.77 Å (3 O)", "other_H_Å": 2.819, "Bader_charge_e": -0.48}], "atoms_within_3.5_Å_of_the_moving_H_xyz": "H 0.00 0.00 0.00; In 1.62 -0.19 0.75; O -0.84 0.47 -2.01; In -1.74 1.40 0.04; Zn -0.48 -1.47 -1.66; O -1.43 0.29 1.95; O 1.88 1.77 -0.35; O 0.97 -2.28 1.06; O -1.71 -2.12 -0.24; In -1.11 -1.77 1.86; H 1.27 -1.67 -1.89; O 1.29 0.33 2.79; In 0.83 1.29 -2.97", "imaginary_wavenumber_cm⁻¹": 137}, "end": {"hydrogen_is": "two H on metals", "hydrogen": [{"nearest_O_Å": 2.389, "its_metals": "In at 1.77 Å (5 O), Zn at 1.80 Å (3 O)", "other_H_Å": 2.262, "Bader_charge_e": -0.41}, {"nearest_O_Å": 2.366, "its_metals": "Ga at 1.60 Å (3 O), Zn at 1.80 Å (3 O)", "other_H_Å": 2.262, "Bader_charge_e": -0.45}]}, "end_over_the_start_eV": {"r²SCAN": 0.12, "HSE06": 0.08, "DD-PBE0": 0.07, "HISS": 0.02, "HSE06, relaxed": 0.07}, "barrier_eV": {"r²SCAN": 0.29, "HSE06": 0.16, "DD-PBE0": 0.14, "HISS": 0.02, "HSE06, relaxed": 0.16}, "barrier's_range_across_methods": {"eV": 0.26, "percent_of_their_mean": 174}, "zero-point_change_eV": 0.0, "rates": {"100 °C": {"prefactor_THz": 17.0, "log10_of_the_rate_per_second": {"r²SCAN": 9.4, "HSE06": 11.1, "DD-PBE0": 11.3, "HSE06, relaxed": 11.1}, "range_in_decades": 2.0, "H's_rate_over_D's": 1.3}, "250 °C": {"prefactor_THz": 17.0, "log10_of_the_rate_per_second": {"r²SCAN": 10.5, "HSE06": 11.7, "DD-PBE0": 11.9, "HSE06, relaxed": 11.7}, "range_in_decades": 1.4, "H's_rate_over_D's": 1.2}, "400 °C": {"prefactor_THz": 18.0, "log10_of_the_rate_per_second": {"r²SCAN": 11.1, "HSE06": 12.1, "DD-PBE0": 12.2, "HSE06, relaxed": 12.1}, "range_in_decades": 1.1, "H's_rate_over_D's": 1.1}}, "notes": ["In HISS there is little or no barrier back, so the end wouldn't last.", "No rate is given where the highest saddle counted, with its zero-point energy, is under 2kT, or where it would pass kT/h, as the theory then fails."]}, {"hop": "from two H on metals to H₂", "saddles_on_the_way": 4, "H_moves_Å": [1.66, 3.91], "film's_change": {"furthest_move": "In by 0.80 Å", "move_over_0.5_Å": "2 In and 2 O", "bonds_broken": "4 In–O and 1 Ga–O", "bonds_made": "5 In–O and 1 Ga–O"}, "saddle": {"its_unstable_mode_moves_most": "H", "hydrogen": [{"nearest_O_Å": 2.401, "its_metals": "In at 1.83 Å (5 O)", "other_H_Å": 0.925, "Bader_charge_e": -0.24}, {"nearest_O_Å": 2.537, "its_metals": "Zn at 1.82 Å (3 O), Ga at 2.03 Å (3 O)", "other_H_Å": 0.925, "Bader_charge_e": -0.13}], "atoms_within_3.5_Å_of_the_moving_H_xyz": "H 0.00 0.00 0.00; H -0.13 0.64 0.65; Zn -1.57 -0.64 -0.66; Ga 1.12 -0.46 -1.63; In 0.78 0.73 2.24; O 1.60 1.38 -1.40; O -2.01 1.42 -0.70; O -0.12 -1.33 2.29; In 0.73 -2.53 0.74; O 2.36 -1.38 -0.40; In -0.39 2.25 -1.76; O 2.76 0.76 1.11; O 0.93 2.73 1.18; O -2.79 -1.14 0.87; O -0.24 0.66 -3.27; O -1.88 -1.66 -2.30; Ga 2.47 2.37 0.14", "imaginary_wavenumber_cm⁻¹": 438}, "end": {"hydrogen_is": "H₂", "hydrogen": [{"nearest_O_Å": 1.721, "its_metals": "In at 2.15 Å (4 O)", "other_H_Å": 0.782, "Bader_charge_e": 0.15}, {"nearest_O_Å": 2.264, "its_metals": "In at 2.08 Å (4 O)", "other_H_Å": 0.782, "Bader_charge_e": -0.16}], "trapped_electrons": {"of_the_highest_filled_level": "Ga with 3 O has 19% (and gains 0.65 e), Zn with 3 O has 17% (and gains 0.39 e)", "closest_of_those_metals": "Ga–Zn at 2.65 Å, against 3.41 in the perfect film"}}, "end_over_the_start_eV": {"r²SCAN": 0.8, "HSE06": 0.72, "DD-PBE0": 0.74, "HISS": 0.86, "HSE06, relaxed": 0.72}, "barrier_eV": {"r²SCAN": 1.49, "HSE06": 1.58, "DD-PBE0": 1.63, "HISS": 1.87, "HSE06, relaxed": 1.59}, "barrier's_range_across_methods": {"eV": 0.38, "percent_of_their_mean": 23}, "zero-point_change_eV": -0.07, "rates": {"100 °C": {"prefactor_THz": 95.0, "log10_of_the_rate_per_second": {"r²SCAN": -6.1, "HSE06": -7.4, "DD-PBE0": -8.0, "HISS": -11.2, "HSE06, relaxed": -7.5}, "range_in_decades": 5.1, "H's_rate_over_D's": 1.3}, "250 °C": {"prefactor_THz": 68.0, "log10_of_the_rate_per_second": {"r²SCAN": -0.5, "HSE06": -1.4, "DD-PBE0": -1.9, "HISS": -4.1, "HSE06, relaxed": -1.4}, "range_in_decades": 3.6, "H's_rate_over_D's": 1.3}, "400 °C": {"prefactor_THz": 59.0, "log10_of_the_rate_per_second": {"r²SCAN": 2.6, "HSE06": 1.9, "DD-PBE0": 1.6, "HISS": -0.2, "HSE06, relaxed": 1.9}, "range_in_decades": 2.8, "H's_rate_over_D's": 1.3}}}, {"hop": "from two H on metals to one H on metal and a hydroxyl", "saddles_on_the_way": 4, "H_moves_Å": [3.15, 1.76], "film's_change": {"furthest_move": "Ga by 0.79 Å", "move_over_0.5_Å": "1 Ga and 4 O", "bonds_broken": "1 In–O and 2 Ga–O", "bonds_made": "4 In–O and 1 Ga–O"}, "saddle": {"its_unstable_mode_moves_most": "H", "hydrogen": [{"nearest_O_Å": 2.47, "its_metals": "Zn at 1.71 Å (3 O), In at 1.81 Å (5 O)", "other_H_Å": 2.485, "Bader_charge_e": -0.43}, {"nearest_O_Å": 1.379, "next_O_Å": 2.67, "between_those_O_Å": 3.32, "nearest_O's_metals": "Ga at 1.90 Å (5 O), Zn at 1.95 Å (5 O), In at 2.26 Å (5 O)", "its_metals": "Ga at 1.62 Å (3 O), In at 2.44 Å (5 O)", "other_H_Å": 2.485, "Bader_charge_e": 0.02}], "atoms_within_3.5_Å_of_the_moving_H_xyz": "H 0.00 0.00 0.00; O 1.10 -0.47 0.68; Ga -0.33 0.85 -1.34; In -0.52 -1.67 1.70; H -1.62 1.39 1.27; O 0.66 -0.08 -2.58; O -0.22 -2.67 -0.29; O 0.36 2.58 -0.78; Zn 1.92 -2.02 -0.16; Zn -2.85 0.70 0.30; O 1.40 1.90 1.80; Ga 2.72 0.41 1.12; In -0.62 1.76 2.73; O -1.43 -0.32 3.10; O -3.14 -0.32 -1.37; O -1.51 1.80 -2.52; In 0.29 -2.19 -2.67", "imaginary_wavenumber_cm⁻¹": 1118}, "end": {"hydrogen_is": "one H on metal and a hydroxyl", "hydrogen": [{"nearest_O_Å": 2.495, "its_metals": "In at 1.75 Å (5 O), Zn at 1.80 Å (3 O)", "other_H_Å": 2.802, "Bader_charge_e": -0.39}, {"nearest_O_Å": 0.972, "next_O_Å": 2.42, "between_those_O_Å": 2.57, "nearest_O's_metals": "Ga at 1.91 Å (5 O), Zn at 1.97 Å (5 O), In at 2.58 Å (6 O)", "other_H_Å": 2.802, "Bader_charge_e": 0.52}], "trapped_electrons": {"of_the_highest_filled_level": "Ga with 3 O has 23% (and gains 0.89 e), Zn with 3 O has 11% (and gains 0.29 e)", "closest_of_those_metals": "Ga–Zn at 2.58 Å, against 3.41 in the perfect film"}}, "end_over_the_start_eV": {"r²SCAN": 1.24, "HSE06": 1.19, "DD-PBE0": 1.21, "HISS": 1.35}, "barrier's_range_across_methods": {"eV": 0.28, "percent_of_their_mean": 14}, "zero-point_change_eV": -0.08, "rates": {"100 °C": {"prefactor_THz": 590.0, "log10_of_the_rate_per_second": {"r²SCAN": -10.2, "HSE06": -11.3, "DD-PBE0": -11.7, "HISS": -14.0, "HSE06, relaxed": -11.3}, "range_in_decades": 3.8, "H's_rate_over_D's": 2.9}, "250 °C": {"prefactor_THz": 250.0, "log10_of_the_rate_per_second": {"r²SCAN": -3.4, "HSE06": -4.2, "DD-PBE0": -4.5, "HISS": -6.1, "HSE06, relaxed": -4.2}, "range_in_decades": 2.7, "H's_rate_over_D's": 2.0}, "400 °C": {"prefactor_THz": 180.0, "log10_of_the_rate_per_second": {"r²SCAN": 0.4, "HSE06": -0.2, "DD-PBE0": -0.4, "HISS": -1.7, "HSE06, relaxed": -0.2}, "range_in_decades": 2.1, "H's_rate_over_D's": 1.7}}, "notes": ["At the end, in r²SCAN, the highest filled level lies over the conduction edge or within 0.3 eV of it, so in a larger cell the band may take its electrons.", "At the end, relaxing in HSE06 led to another structure, with a move of 1.7 Å, so that has no value."]}]}], "note_on_the_runs": "A run of rough relaxations has up to four, with the time of all and the steps of the longest.", "run_times": ["rough r²SCAN relaxations of a search, in our DFT code, 24 runs (175 atoms): 210 to 1,593 s each on 8 vCPUs (AMD EPYC).", "rough r²SCAN bands, with their saddles and descents, in our DFT code, 39 runs (175 atoms): 101 to 3,062 s each on 8 vCPUs (AMD EPYC, Intel Xeon).", "rough r²SCAN bands, with their saddles and descents, in our DFT code, 3 runs (175 atoms): 387 to 2,415 s each on 4 vCPUs (AMD EPYC).", "r²SCAN saddle search and single point, in our DFT code, 4 runs (175 atoms): 208 to 620 s each on 8 vCPUs (AMD EPYC, Intel Xeon).", "single points in HSE06, DD-PBE0, HISS, with the search for lower states, in our DFT code, 6 runs (175 atoms): 45 to 114 s each on one H100.", "HSE06 saddle search and single point, in our DFT code, 3 runs (175 atoms): 35 to 44 s each on one H100.", "r²SCAN relaxation and single point, in our DFT code, 3 runs (175 atoms): 400 to 629 s each on 8 vCPUs (Intel Xeon).", "HSE06 relaxation and single point, in our DFT code, 3 runs (175 atoms): 27 to 43 s each on one H100.", "the whole cell's rough r²SCAN force constants, by finite differences, in our DFT code, 5 runs (175 atoms): 212 to 284 s each on one H100.", "single points in r²SCAN, HSE06, DD-PBE0, HISS, with the search for lower states, in our DFT code, 2 runs (175 atoms): 42 to 52 s each on one H100."]}